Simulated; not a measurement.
{"material": "P4/mmm FePt(001) on R-3m YOF(0001)", "family": "metals on semiconductors and insulators", "design": {"substrate": "YOF", "film": "FePt", "fit": 1}, "method": "One abrupt interface between two stoichiometric slabs in vacuum, at 0 K, with the film strained to the substrate. Indices are on the axes of each space group's standard setting. Each crystal was relaxed beforehand in r²SCAN+rVV10 in VASP. The learned potential PET-MAD ranked its faces and endings, and with D3 chose the arrangement, and but for magnetic metals and some other magnets set the film's thinning and inner displacements and each slab's far face, which DFT holds as they are. r²SCAN+rVV10 in our DFT code (PAW, 480 eV, dipole correction) relaxed up to 6 Å on each side of the interface, and the same atoms of each slab alone, for up to three pairs of endings. The values are those of the pair with the highest work of separation less the cost of its two cuts, which is the potential's less what the bare slabs gain in DFT. Band edges are those of the unstrained bulk crystals in HSE06, plus any spin–orbit shift from r²SCAN in VASP, lined up by the atoms' potentials in each slab's middle, and followed to the interface along any field there.", "check_against_measurements": {"summary": "The barriers were compared with published measurements on 249 pairs, whatever face was measured and with a pair's two barriers related by its measured gap, and were 0.45 eV off for electrons and 0.53 for holes (root mean square), with the largest misses on wide gaps. Their differences between two substrates under one metal beat predicting none, though for electrons only narrowly without the gaps of over 5 eV, but those between two metals on one substrate didn't: they were 0.44 eV off against 0.38, though 70% of those measured at 0.2 eV or more had the right sign. The works were compared with those of 62 pairs, mostly from liquid drops on ceramics or glass and then raised by 28% (the median by which the solid metals' calculated surface energies exceed their liquids' measured surface tensions), and were 0.76 J/m² too high on average, most of all on nitrides, SiC and diamond, and their differences were worse than predicting none (1.04 against 0.54 J/m²). The dipole is unchecked. Where two metals' barriers were calculated to differ by 0.65 eV or more, the measured difference was typically a third of that, so a ranking of metals is the calculation's, and may not hold in real contacts. The 25 electron barriers that were calculated at 0.6 eV or less, with 1.5 eV or more for holes, were 0.5 eV too low on average. About a fifth of the library was added after this comparison: most of its magnets, ordered alloys and semimetals, every crystal of over 24 atoms, and those with Pr, Nd or a noble gas. Eleven electron barriers with those metals, seven of them Cr's, were then 0.77 eV off, or 0.43 without Cr on BN, which was 2.2 eV too low. Three more were stopped unfinished.", "properties": {"electron barrier": {"bar": "missed, with an error in a change of substrate of 0.63 eV, against a bar of 0.40 and 1.31 for predicting no change", "least_change_taken_as_resolved": "0.65 eV"}, "hole barrier": {"bar": "missed, with an error in a change of substrate of 0.80 eV, against a bar of 0.40 and 1.71 for predicting no change", "least_change_taken_as_resolved": "0.8 eV"}}, "failed": {"a barrier's change between two metals on one substrate": "an error of 0.44 eV, against a bar of 0.40 and 0.38 for predicting no change", "work of separation": "an error in a change of 1.04 J/m², against a bar of 0.45 and 0.54 for predicting no change"}}, "known_limit": "Against measurements of liquid metals on crystals with a gap, this method's works of separation did worse than predicting no change. They are those of ideal, clean faces, and can be many times the measured ones, above all on diamond, SiC and nitrides. Our DFT code often warns that a k-mesh, which is shifted off Γ, lacks the crystal's symmetry. For 107 bulk crystals with that warning, the HSE06 gaps were within 0.1 eV of VASP's. Its effect on the slabs is untested.", "warnings": ["Nothing tests how far the two crystals would react in time, or whether this interface could be grown. Other faces, endings or oxygen contents can give very different values."], "substrate": {"formula": "YOF", "space_group": "R-3m", "lattice_lengths_A": [3.786, 3.786, 18.832], "face": "(0001)", "cells_in_the_ending": 1, "outer_planes_before_relaxing": "F, Y at 1.0 Å, O at 1.6 Å", "on_the_relaxed_bare_face": "each element's outermost atom lies at a depth of 0.0 Å for F, 1.1 Å for Y and 1.6 Å for O", "hse06_gap_eV": 6.66, "r2scan_rvv10_gap_without_spin_orbit_coupling_eV": 5.47, "spin_orbit_coupling_included": true, "bare_ionisation_energy_eV": 7.53, "bare_electron_affinity_eV": 0.87}, "film": {"formula": "FePt", "space_group": "P4/mmm", "lattice_lengths_A": [2.727, 2.727, 3.709], "face": "(001)", "cells_in_the_ending": 1, "outer_planes_before_relaxing": "Fe, Pt at 1.9 Å", "on_the_relaxed_bare_face": "each element's outermost atom lies at a depth of 0.0 Å for Fe and 1.8 Å for Pt", "note": "The lattice lengths are the unstrained crystal's, and the bare levels the strained film's.", "bare_work_function_eV": 4.54}, "fit": "5 cells of FePt(001) on 3 of YOF(0001), with [110] along [1-210], in 37.2 Å² and 94 atoms; the film is strained by +2.0% and −1.8% in the plane and −0.1% along its normal", "values": {"electron_barrier_eV": 2.49, "hole_barrier_eV": 4.17, "work_of_separation_J_per_m2": 0.64, "shortest_distance_across_A": 2.16, "interface_dipole_eV": 1.17}, "standard_errors": {}, "definitions": {"electron_barrier_eV": "The substrate's conduction edge less the Fermi level.", "hole_barrier_eV": "The Fermi level less the substrate's valence edge.", "work_of_separation_J_per_m2": "The energy to part the interface into two relaxed slabs, with the film still strained.", "shortest_distance_across_A": "The shortest distance between an atom of the substrate and one of the film.", "interface_dipole_eV": "How far joining raises the film's levels against the substrate's, from where a common vacuum level puts them."}, "search": ["the learned potential PET-MAD, with D3's dispersion, relaxed 32 placings of 2 pairs of endings, and has a work of separation of 1.15 J/m² for this one", "YOF ends, before relaxing and in one cell of its face, in F, Y at 1.0 Å, O at 1.6 Å", "FePt ends, before relaxing and in one cell of its face, in Fe, Pt at 1.9 Å", "the potential has no spin, and was given Cr in place of Fe", "in the search, ferromagnetic FePt kept its bulk's structure throughout"], "other_endings": ["in the same DFT with FePt ending in Pt, Fe at 1.9 Å, which ranks 0.03 J/m² behind: electron barrier 3.83 eV, hole barrier 2.83 eV, dipole +0.47 eV and work of separation 0.54 J/m², with a bare work function of 5.17 eV for FePt and Pt–F nearest across (its joined cell's furthest atom, of Pt, moved 0.11 Å)"], "bonding": "shortest distance across 2.16 Å (Fe–F, the film's atom first); contacts within 1.17 times their covalent radii and 0.7 Å of both atoms' shortest: Fe–F 2.7 per nm² at 2.16 Å", "structure": {"cell_A": [[3.786, 0.0, 0.0], [-1.893, 9.836, 0.0], [0.0, 0.0, 46.08]], "symbols": "F Y O O Y F F Y O O Y F F Y O O Y F F Y O O Y F F Y O O Y F F Y O O Y F F Y O O Y F F Y O O Y F F Y O O Y F Pt Fe Pt Fe Pt Fe Pt Fe Pt Fe Pt Fe Pt Fe Pt Fe Pt Fe Pt Fe Pt Fe Pt Fe Pt Fe Pt Fe Pt Fe Pt Fe Pt Fe Pt Fe Pt Fe Pt Fe", "substrate_atoms": 54, "positions_from_the_learned_potential_A": [[1.9, 1.1, 6.83], [0.0, 2.19, 7.89], [0.0, 0.0, 8.46], [0.0, 2.19, 10.15], [1.89, 3.28, 10.71], [1.89, 1.09, 11.77], [1.89, 3.28, 13.13], [1.89, 1.09, 14.17], [0.0, 2.19, 14.73], [1.89, 1.09, 16.45], [0.0, 2.19, 17.0], [0.0, 0.0, 18.05], [0.0, 2.2, 19.46], [1.91, 3.29, 20.43], [1.89, 1.09, 21.01], [1.94, 3.29, 22.73], [1.9, 1.12, 23.23], [0.13, 2.17, 24.3], [0.0, 4.38, 6.83], [1.89, 5.46, 7.89], [1.89, 3.28, 8.46], [1.89, 5.47, 10.15], [-0.0, 6.56, 10.71], [0.0, 4.37, 11.77], [-0.0, 6.56, 13.13], [0.0, 4.37, 14.17], [1.89, 5.46, 14.73], [-0.0, 4.37, 16.45], [1.89, 5.46, 17.0], [1.89, 3.28, 18.05], [1.9, 5.47, 19.45], [-0.01, 6.56, 20.45], [0.02, 4.4, 21.04], [-0.03, 6.57, 22.85], [0.04, 4.34, 23.28], [1.8, 5.28, 24.58], [1.9, 7.65, 6.83], [0.0, 8.74, 7.89], [0.0, 6.56, 8.46], [0.0, 8.74, 10.15], [3.79, 0.0, 10.71], [1.89, 7.65, 11.77], [1.89, 9.84, 13.13], [1.89, 7.65, 14.17], [0.0, 8.74, 14.73], [1.89, 7.65, 16.45], [0.0, 8.74, 17.0], [0.0, 6.56, 18.05], [-0.01, 8.73, 19.46], [1.89, 9.82, 20.44], [1.88, 7.63, 21.05], [1.88, 9.81, 22.75], [1.86, 7.66, 23.3], [-0.13, 8.95, 24.58], [0.71, 0.24, 39.25], [2.6, 0.24, 37.4], [0.71, 0.24, 35.54], [2.6, 0.24, 33.69], [0.71, 0.24, 31.84], [2.6, 0.24, 29.99], [0.71, 0.24, 28.13], [2.6, 0.24, 26.28], [0.71, 4.18, 39.25], [2.6, 4.18, 37.4], [0.71, 4.18, 35.54], [2.6, 4.18, 33.69], [0.71, 4.18, 31.84], [2.6, 4.18, 29.99], [0.71, 4.18, 28.13], [2.6, 4.18, 26.28], [2.6, 2.21, 39.25], [0.71, 2.21, 37.4], [2.6, 2.21, 35.54], [0.71, 2.21, 33.69], [2.6, 2.21, 31.84], [0.71, 2.21, 29.99], [2.6, 2.21, 28.13], [0.71, 2.21, 26.28], [0.71, 8.11, 39.25], [-1.19, 8.11, 37.4], [0.71, 8.11, 35.54], [-1.19, 8.11, 33.69], [0.71, 8.11, 31.84], [-1.19, 8.11, 29.99], [0.71, 8.11, 28.13], [-1.19, 8.11, 26.28], [2.6, 6.14, 39.25], [0.71, 6.14, 37.4], [2.6, 6.14, 35.54], [0.71, 6.14, 33.69], [2.6, 6.14, 31.84], [0.71, 6.14, 29.99], [2.6, 6.14, 28.13], [0.71, 6.14, 26.28]], "relaxed_positions_A": [[1.9, 1.1, 6.83], [0.0, 2.19, 7.89], [0.0, 0.0, 8.46], [0.0, 2.19, 10.15], [1.89, 3.28, 10.71], [1.89, 1.09, 11.77], [1.89, 3.28, 13.13], [1.89, 1.09, 14.17], [0.0, 2.19, 14.73], [1.89, 1.09, 16.45], [0.0, 2.19, 17.0], [0.0, 0.0, 18.05], [0.0, 2.19, 19.41], [1.9, 3.28, 20.45], [1.89, 1.09, 20.99], [1.92, 3.26, 22.71], [1.89, 1.08, 23.25], [0.08, 2.16, 24.36], [0.0, 4.38, 6.83], [1.89, 5.46, 7.89], [1.89, 3.28, 8.46], [1.89, 5.47, 10.15], [-0.0, 6.56, 10.71], [0.0, 4.37, 11.77], [0.0, 6.56, 13.13], [0.0, 4.37, 14.17], [1.89, 5.46, 14.73], [0.0, 4.37, 16.45], [1.89, 5.46, 17.0], [1.89, 3.28, 18.05], [1.89, 5.47, 19.42], [-0.01, 6.56, 20.47], [0.01, 4.37, 21.02], [-0.02, 6.55, 22.74], [0.02, 4.37, 23.28], [1.86, 5.4, 24.34], [1.9, 7.65, 6.83], [0.0, 8.74, 7.89], [0.0, 6.56, 8.46], [0.0, 8.74, 10.15], [3.79, 0.0, 10.71], [1.89, 7.65, 11.77], [1.89, 9.84, 13.13], [1.89, 7.65, 14.17], [0.0, 8.74, 14.73], [1.89, 7.65, 16.45], [0.0, 8.74, 17.0], [0.0, 6.56, 18.05], [-0.01, 8.73, 19.41], [1.89, 9.83, 20.45], [1.88, 7.65, 21.04], [1.88, 9.85, 22.69], [1.87, 7.66, 23.31], [-0.04, 8.8, 24.27], [0.65, 0.25, 39.48], [2.55, 0.25, 37.63], [0.65, 0.25, 35.77], [2.55, 0.25, 33.92], [0.65, 0.25, 32.07], [2.54, 0.3, 30.21], [0.63, 0.27, 28.32], [2.46, 0.08, 26.59], [0.65, 4.18, 39.48], [2.55, 4.18, 37.63], [0.65, 4.18, 35.77], [2.55, 4.18, 33.92], [0.65, 4.18, 32.07], [2.54, 4.14, 30.21], [0.65, 4.19, 28.35], [2.55, 4.23, 26.55], [2.55, 2.22, 39.48], [0.65, 2.22, 37.63], [2.55, 2.22, 35.77], [0.65, 2.22, 33.92], [2.55, 2.22, 32.07], [0.65, 2.22, 30.19], [2.53, 2.21, 28.25], [0.64, 2.42, 26.44], [0.65, 8.12, 39.48], [-1.24, 8.12, 37.63], [0.65, 8.12, 35.77], [-1.24, 8.12, 33.92], [0.65, 8.12, 32.07], [-1.23, 8.14, 30.24], [0.67, 8.11, 28.44], [-1.16, 8.06, 26.64], [2.55, 6.15, 39.48], [0.65, 6.15, 37.63], [2.55, 6.15, 35.77], [0.65, 6.15, 33.92], [2.55, 6.15, 32.07], [0.65, 6.13, 30.23], [2.55, 6.14, 28.38], [0.66, 6.25, 26.54]], "largest_force_eV_per_A": 0.069}, "run_times": ["structure search with the learned potential PET-MAD and D3 (94 atoms): 145 s on 16 vCPUs (AMD EPYC).", "r²SCAN+rVV10 potentials and edges of a bulk crystal in our DFT code (6 atoms): 11 s on 16 vCPUs (AMD EPYC).", "HSE06 band edges of a bulk crystal in our DFT code (6 atoms): 9 s on 16 vCPUs (AMD EPYC).", "r²SCAN+rVV10 relaxation of a slab in our DFT code, 5 runs (40 to 94 atoms): 56 to 1,824 s each on 16 vCPUs (AMD EPYC, Intel Xeon).", "r²SCAN+rVV10 single point of a slab in our DFT code, 2 runs (94 atoms): 247 to 300 s each on 60 vCPUs (AMD EPYC).", "r²SCAN+rVV10 single point of a slab in our DFT code, 3 runs (40 to 54 atoms): 67 to 179 s each on 16 vCPUs (AMD EPYC)."]}